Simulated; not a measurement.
{"formula": "CuZr5S10", "space_group": "P1", "property": "Bader charges", "method": {"name": "r²SCAN, with Bader's analysis of the density", "program": "our DFT code", "known_error": "In our tests on over 100 crystals, our DFT code's and VASP's mean charges of an element differed by 0.01 e in the median, and by about 0.3 e at most, in perchlorates, where our DFT code's match a calculation with all the electrons."}, "notes": ["A Bader charge is not an oxidation state: in a salt it's usually smaller, and in an alloy it also counts how the atoms share the space.", "Our own script averages the atoms' charges, and gives any maximum of the density on a bond between two like atoms of a non-metal or metalloid to those atoms.", "Electrons between the atoms, as in an electride, count as an atom's unless the density has a maximum there."], "structure": {"cell": {"a": 6.357, "b": 7.1, "c": 8.797, "alpha": 105.62, "beta": 111.2, "gamma": 89.96}, "sites": [["Cu", "1a", 0, 0, 0], ["Zr", "1a", 0.0089, 0.9739, 0.3548], ["Zr", "1a", 0.2163, 0.3706, 0.7507], ["Zr", "1a", 0.4091, 0.7695, 0.1545], ["Zr", "1a", 0.6098, 0.1697, 0.5513], ["Zr", "1a", 0.8071, 0.5745, 0.9537], ["S", "1a", 0.0944, 0.7169, 0.8518], ["S", "1a", 0.1249, 0.6298, 0.2474], ["S", "1a", 0.2967, 0.1239, 0.2556], ["S", "1a", 0.3247, 0.0283, 0.6489], ["S", "1a", 0.498, 0.5156, 0.6574], ["S", "1a", 0.5254, 0.4288, 0.0488], ["S", "1a", 0.6885, 0.9224, 0.0536], ["S", "1a", 0.725, 0.8273, 0.4481], ["S", "1a", 0.896, 0.3156, 0.4583], ["S", "1a", 0.9257, 0.2253, 0.8503]], "relaxed_in": "r²SCAN", "starting_structure": "a guess, made by putting other elements into another crystal's structure, and relaxing or resizing it with learned potentials"}, "values": {"mean_charges_e": {"Cu": 0.57, "Zr": 2.13, "S": -1.12}, "mean_basin_volumes_Å3": {"Cu": 13.2, "Zr": 12.5, "S": 27.9}}, "ground_state": {"method": "r²SCAN", "program": "our DFT code", "energy_above_hull_meV_per_atom": 20, "magnetic_order": "none"}, "notes_on_the_results": {"notes": ["The remaining notes are on the crystal's structure and ground state.", "The ground state's Fermi level lies about 0.3 eV above a gap of about 1.1 eV, with 1 electron between them for every 16 atoms."]}, "run_times": {"this_property": ["Our DFT code, r²SCAN single point with Bader charges (16 atoms, 630 k-points): 1.7 min on 16 vCPUs (AMD EPYC)."]}}